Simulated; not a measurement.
{"formula": "Mg2InGe", "space_group": "P2_1/m", "property": "Bader charges", "method": {"name": "r²SCAN, with Bader's analysis of the density", "program": "our DFT code", "known_error": "In our tests on over 100 crystals, our DFT code's and VASP's mean charges of an element differed by 0.01 e in the median, and by about 0.3 e at most, in perchlorates, where our DFT code's match a calculation with all the electrons."}, "notes": ["A Bader charge is not an oxidation state: in a salt it's usually smaller, and in an alloy it also counts how the atoms share the space.", "Our own script averages the atoms' charges, and gives any maximum of the density on a bond between two like atoms of a non-metal or metalloid to those atoms.", "Electrons between the atoms, as in an electride, count as an atom's unless the density has a maximum there."], "caution": "The crystal's structure or ground state is in some doubt; see the notes after the results.", "structure": {"cell": {"a": 5.884, "b": 4.137, "c": 7.231, "beta": 102.74}, "sites": [["Mg", "2e", 0.1004, 0.25, 0.3805], ["Mg", "2e", 0.7369, 0.25, 0.9262], ["In", "2e", 0.5735, 0.25, 0.3441], ["Ge", "2e", 0.1828, 0.25, 0.8031]], "relaxed_in": "r²SCAN", "starting_structure": "a guess, made by putting other elements into a known structure and scaling its cell"}, "values": {"mean_charges_e": {"Mg": 1.52, "In": -0.83, "Ge": -2.2}, "mean_basin_volumes_Å3": {"Mg": 7.5, "In": 32.7, "Ge": 38.1}}, "ground_state": {"method": "r²SCAN", "program": "our DFT code", "energy_above_hull_meV_per_atom": 143, "magnetic_order": "none"}, "notes_on_the_results": {"notes": ["The remaining notes are on the crystal's structure and ground state.", "The crystal's relaxation moved far from the starting structure."]}, "run_times": {"this_property": ["Our DFT code, r²SCAN single point with Bader charges (8 atoms, 480 k-points): 13 s on 16 vCPUs (AMD EPYC)."]}}